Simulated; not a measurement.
{"series": "Local modes of Mg on a site of Ga paired with another defect, in wurtzite GaN", "what_changes": "the partner, with the pair's charge", "about": "These values are gathered from the members' own records, and the series may have further members that aren't given here. A pair of members is compared in the methods that have both. The methods disagree on it if two put it in opposite orders, each by more than any stated margin, and it's otherwise too close to tell if one is within that margin. Signs are counted likewise. A percentage is null where the mean size is within the margin. Agreement between methods doesn't show that they're right.", "quantities": [{"quantity": "the harmonic wavenumber of the highest local vibrational mode of the defect's light atoms and their neighbours, in cm⁻¹", "methods_and_checks": ["Plane-wave PAW DFT in VASP, by finite displacements, in cells of 64 to 224 sites. Each method relaxes the defect itself, on one fixed lattice. A mode counts as local only outside the host's phonon bands, so a defect with none may still vibrate faster than one whose mode lies in a gap between them. Another method's value is for the mode that is highest in r²SCAN, though it may not be that method's own highest. It's r²SCAN's value times their ratio, which may be from a smaller cell or fewer k-points. A small v is a vacancy. For modes of heavier atoms, r²SCAN passed a check against 45 measured lines in semiconductors, with none in an oxide. It found no mode for one. Its harmonic values of the rest were 2.0% off on average and 9% at worst, and its changes between defects in one host were 8% off, with the right sign in 269 of the 270 that were over 3%. HSE06 was about 2% off, and PBEsol and RPBE 3 to 4% too low."], "members": [{"member": "Mg_Ga–Sc_Ga(-1)", "note": "In r²SCAN it lies in the gap between the host's phonon bands, from 342 to 538 cm⁻¹. The light atom with the largest share is Mg (40%), which is nearest to N at 2.03 Å and N at 2.03 Å.", "r²SCAN": 382.0, "HSE06": 382.0, "PBEsol": 369.0, "RPBE": 375.0}, {"member": "Mg_Ga–Mn_Ga(-1)", "note": "In r²SCAN it lies in the gap between the host's phonon bands, from 342 to 538 cm⁻¹. The light atom with the largest share is Mg (11%), which is nearest to N at 2.03 Å and N at 2.03 Å.", "r²SCAN": 497.0, "HSE06": 497.0, "PBEsol": 479.0, "RPBE": 491.0}, {"member": "Fe_Ga–Mg_Ga(-1)", "note": "In r²SCAN it lies in the gap between the host's phonon bands, from 342 to 538 cm⁻¹. The light atom with the largest share is Mg (40%), which is nearest to N at 2.03 Å and N at 2.03 Å.", "r²SCAN": 374.0, "HSE06": 375.0, "PBEsol": 362.0, "RPBE": 367.0}, {"member": "Fe_Ga–Mg_Ga(0)", "note": "In r²SCAN it lies in the gap between the host's phonon bands, from 342 to 538 cm⁻¹. The light atom with the largest share is Mg (15%), which is nearest to N at 2.02 Å and N at 2.02 Å.", "r²SCAN": 473.0, "HSE06": 459.0, "PBEsol": 454.0, "RPBE": 474.0}, {"member": "Ge_Ga–Mg_Ga(0)", "note": "In r²SCAN it lies 2% above the host's phonon bands, but so near them that the longest longitudinal optical waves, which the cell lacks, may reach it. It's mostly a motion of the atoms about the light ones.", "r²SCAN": 757.0, "HSE06": 765.0, "PBEsol": 733.0, "RPBE": 742.0}, {"member": "In_Ga–Mg_Ga(-1)", "note": "In r²SCAN it lies in the gap between the host's phonon bands, from 342 to 538 cm⁻¹. The light atom with the largest share is Mg (40%), which is nearest to N at 2.02 Å and N at 2.02 Å.", "r²SCAN": 376.0, "HSE06": 376.0, "PBEsol": 363.0, "RPBE": 368.0}], "agreement": {"margin": 10.0, "all methods": {"on_each_member's_sign": {"agree": 6, "disagree": 0}, "on_each_pair's_order": {"agree": 12, "disagree": 0, "too_close_to_tell": 3}}, "HSE06 against r²SCAN": {"on_each_member's_sign": {"agree": 6, "disagree": 0}, "on_each_pair's_order": {"agree": 12, "disagree": 0, "too_close_to_tell": 3}, "mean_difference": -0.833, "mean_absolute_difference_as_percent_of_the_mean_size": 0.8, "mean_absolute_difference_in_changes_between_members_as_percent_of_their_mean_size": 4.8}, "PBEsol against r²SCAN": {"on_each_member's_sign": {"agree": 6, "disagree": 0}, "on_each_pair's_order": {"agree": 12, "disagree": 0, "too_close_to_tell": 3}, "mean_difference": -16.5, "mean_absolute_difference_as_percent_of_the_mean_size": 3.5, "mean_absolute_difference_in_changes_between_members_as_percent_of_their_mean_size": 3.5}, "RPBE against r²SCAN": {"on_each_member's_sign": {"agree": 6, "disagree": 0}, "on_each_pair's_order": {"agree": 12, "disagree": 0, "too_close_to_tell": 3}, "mean_difference": -7.0, "mean_absolute_difference_as_percent_of_the_mean_size": 1.5, "mean_absolute_difference_in_changes_between_members_as_percent_of_their_mean_size": 3.6}}}]}